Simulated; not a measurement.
{"material": "F-43m GaAs(100) on Pnma LaYO₃(100)", "family": "junctions of semiconductors and insulators", "design": {"substrate": "LaYO3", "film": "GaAs", "fit": 1}, "method": "One abrupt interface between two stoichiometric slabs in vacuum, at 0 K, with the film strained to the substrate. Indices are on the axes of each space group's standard setting. Each crystal was relaxed beforehand in r²SCAN+rVV10 in VASP. The learned potential PET-MAD ranked its faces and endings, and with D3 chose the arrangement, and but for magnetic metals and some other magnets set the film's thinning and inner displacements and each slab's far face, which DFT holds as they are. r²SCAN+rVV10 in our DFT code (PAW, 480 eV, dipole correction) relaxed up to 6 Å on each side of the interface, and the same atoms of each slab alone, for up to three pairs of endings. The values are those of the pair with the highest work of separation less the cost of its two cuts, which is the potential's less what the bare slabs gain in DFT. Band edges are those of the unstrained bulk crystals in HSE06, plus any spin–orbit shift from r²SCAN in VASP, lined up by the atoms' potentials in each slab's middle, and followed to the interface along any field there.", "check_against_measurements": {"summary": "The valence offsets were compared with published measurements on 103 pairs, whatever face was measured, and the conduction offsets on 40, many of them derived from measured gaps. They were 0.91 and 0.93 eV off (root mean square). Half of the valence offsets were within 0.38 eV, but 19 missed by over 1 eV, and the worst by 3.9 eV. Sorted afterwards, those with a face that is said to be made neutral by a partly filled plane, or with a warning of a field, did no better than predicting no change, and those with a gap of over 6 eV were about 1.2 eV off. The work and the dipole are unchecked. About a fifth of the library was added after this comparison: most of its magnets, ordered alloys and semimetals, every crystal of over 24 atoms, and those with Pr, Nd or a noble gas.", "properties": {"valence offset": {"bar": "missed, with a mean error in a change of 0.92 eV, against a bar of 0.35 and 1.76 for predicting no change", "least_change_taken_as_resolved": "0.95 eV"}, "conduction offset": {"bar": "missed, with a mean error in a change of 0.70 eV, against a bar of 0.35 and 1.42 for predicting no change", "least_change_taken_as_resolved": "0.95 eV"}}}, "known_limit": "Our DFT code often warns that a k-mesh, which is shifted off Γ, lacks the crystal's symmetry. For 107 bulk crystals with that warning, the HSE06 gaps were within 0.1 eV of VASP's. Its effect on the slabs is untested.", "warnings": ["Nothing tests how far the two crystals would react in time, or whether this interface could be grown. Other faces, endings or oxygen contents can give very different values."], "caution": "Some of these results are doubtful; see the notes after them.", "substrate": {"formula": "LaYO3", "space_group": "Pnma", "lattice_lengths_A": [6.075, 8.487, 5.868], "face": "(100)", "cells_in_the_ending": 1, "outer_planes_before_relaxing": "O₂, LaO at 0.8 Å, Y₂ at 1.2 Å, LaO at 1.5 Å", "on_the_relaxed_bare_face": "each element's outermost atom lies at a depth of 0.0 Å for O, 0.6 Å for La and 0.8 Å for Y", "hse06_gap_eV": 6.36, "r2scan_rvv10_gap_without_spin_orbit_coupling_eV": 4.99, "spin_orbit_coupling_included": true, "bare_ionisation_energy_eV": 6.53, "bare_electron_affinity_eV": 0.17}, "film": {"formula": "GaAs", "space_group": "F-43m", "lattice_lengths_A": [5.65, 5.65, 5.65], "face": "(100)", "cells_in_the_ending": 2, "outer_planes_before_relaxing": "Ga, As₂ at 1.4 Å, Ga₂ at 2.8 Å", "on_the_relaxed_bare_face": "each element's outermost atom lies at a depth of 0.0 Å for Ga and 0.1 Å for As", "note": "The lattice lengths are the unstrained crystal's, and the bare levels the strained film's.", "hse06_gap_eV": 1.31, "r2scan_rvv10_gap_without_spin_orbit_coupling_eV": 1.02, "spin_orbit_coupling_included": true, "bare_ionisation_energy_eV": 4.95, "bare_electron_affinity_eV": 3.64}, "fit": "6 cells of GaAs(100) on 2 of LaYO₃(100), with [010] along [001], in 99.6 Å² and 216 atoms; the film is strained by +3.9% and +0.1% in the plane and −1.8% along its normal", "values": {"valence_offset_eV": 3.05, "conduction_offset_eV": -2.0, "work_of_separation_J_per_m2": 1.06, "shortest_distance_across_A": 1.87, "interface_dipole_eV": 1.48, "alignment": "straddling (type I), with the lower conduction edge in GaAs and the higher valence edge in GaAs"}, "standard_errors": {}, "definitions": {"valence_offset_eV": "The film's valence edge less the substrate's.", "conduction_offset_eV": "The film's conduction edge less the substrate's.", "work_of_separation_J_per_m2": "The energy to part the interface into two relaxed slabs, with the film still strained.", "shortest_distance_across_A": "The shortest distance between an atom of the substrate and one of the film.", "interface_dipole_eV": "How far joining raises the film's levels against the substrate's, from where a common vacuum level puts them."}, "search": ["the learned potential PET-MAD, with D3's dispersion, relaxed 32 placings of 2 pairs of endings, and has a work of separation of 1.10 J/m² for this one", "LaYO₃ ends, before relaxing and in one cell of its face, in O₂, LaO at 0.8 Å, Y₂ at 1.2 Å, LaO at 1.5 Å", "GaAs(100) is made neutral by a partly filled outer plane, and ends, before relaxing and in 2 cells of its face, in Ga, As₂ at 1.4 Å, Ga₂ at 2.8 Å"], "other_endings": ["in the same DFT with GaAs ending in As, Ga₂ at 1.4 Å, As₂ at 2.8 Å, which ranks 0.55 J/m² behind: valence offset +1.93 eV, conduction offset −3.12 eV, dipole +1.39 eV and work of separation 0.87 J/m², with a bare ionisation energy of 5.98 eV for GaAs and As–O nearest across (its joined cell's furthest atom, of Ga, moved 1.04 Å; less sure, for states deep in a bare slab's gap)"], "bonding": "shortest distance across 1.87 Å (Ga–O, the film's atom first); contacts within 1.17 times their covalent radii and 0.7 Å of both atoms' shortest: Ga–O 3.0 per nm² at 1.87–1.90 Å, As–La 3.0 per nm² at 3.23–3.61 Å, As–Y 3.0 per nm² at 3.26–3.56 Å", "structure": {"cell_A": [[5.868, 0.0, 0.0], [0.0, 16.974, 0.0], [0.0, 0.0, 53.76]], "symbols": "O O O La Y Y La O O O O O O La Y Y La O O O O O O La Y Y La O O O O O O La Y Y La O O O O O O La Y Y La O O O O O O La Y Y La O O O O O O La Y Y La O O O O O O La Y Y La O O O O O O La Y Y La O O O O O O La Y Y La O O O O O O La Y Y La O O O O O O La Y Y La O O O Ga As As Ga Ga As As Ga Ga As As Ga Ga As As Ga Ga As As Ga Ga As As Ga Ga As As Ga Ga As As Ga Ga As As Ga Ga As As Ga Ga As As Ga Ga As As Ga Ga As As Ga Ga As As Ga Ga As As Ga Ga As As Ga Ga As As Ga Ga As As Ga Ga As As Ga Ga As As Ga Ga As As Ga Ga As As Ga Ga As As Ga Ga As As Ga", "substrate_atoms": 120, "positions_from_the_learned_potential_A": [[5.12, 4.11, 7.46], [5.12, 0.13, 7.46], [2.28, 2.12, 7.92], [5.82, 6.36, 8.11], [3.1, 0.1, 8.32], [3.1, 4.14, 8.32], [0.06, 2.12, 8.41], [3.57, 6.36, 8.53], [1.27, 4.88, 9.48], [1.27, 7.86, 9.48], [4.01, 3.69, 10.19], [4.01, 0.55, 10.19], [0.77, 2.12, 10.87], [2.8, 6.37, 10.95], [0.03, 0.01, 11.27], [0.03, 4.23, 11.27], [3.02, 2.12, 11.63], [5.15, 6.37, 11.57], [1.81, 4.83, 12.48], [1.81, 7.9, 12.48], [4.74, 3.66, 13.16], [4.74, 0.59, 13.16], [2.17, 2.12, 13.97], [0.09, 6.37, 14.03], [2.93, 0.0, 14.33], [2.93, 4.24, 14.33], [5.77, 2.12, 14.64], [3.7, 6.37, 14.7], [1.13, 4.83, 15.51], [1.13, 7.9, 15.51], [4.06, 3.66, 16.19], [4.06, 0.59, 16.19], [0.76, 2.12, 17.01], [2.84, 6.37, 17.07], [0.0, 0.0, 17.37], [0.0, 4.24, 17.37], [3.03, 2.12, 17.67], [5.1, 6.37, 17.74], [1.81, 4.83, 18.55], [1.81, 7.9, 18.55], [4.74, 3.66, 19.23], [4.74, 0.59, 19.23], [2.24, 2.1, 20.22], [0.05, 6.32, 20.12], [2.99, 16.95, 20.41], [2.94, 4.25, 20.35], [5.75, 2.17, 20.77], [3.63, 6.38, 20.66], [1.11, 4.77, 21.55], [1.02, 7.97, 21.52], [4.26, 3.7, 22.13], [4.28, 0.56, 22.22], [0.61, 2.14, 23.2], [2.87, 6.29, 22.98], [0.15, 16.94, 23.52], [0.1, 4.34, 23.57], [2.93, 2.3, 23.4], [5.1, 6.35, 23.45], [2.2, 4.45, 24.08], [1.87, 8.06, 24.35], [5.12, 12.59, 7.46], [5.12, 8.62, 7.46], [2.28, 10.61, 7.92], [5.82, 14.85, 8.11], [3.1, 8.58, 8.32], [3.1, 12.63, 8.32], [0.06, 10.61, 8.41], [3.57, 14.85, 8.53], [1.27, 13.36, 9.48], [1.27, 16.34, 9.48], [4.01, 12.18, 10.19], [4.01, 9.03, 10.19], [0.77, 10.61, 10.87], [2.8, 14.85, 10.95], [0.03, 8.5, 11.27], [0.03, 12.72, 11.27], [3.02, 10.61, 11.63], [5.15, 14.85, 11.57], [1.81, 13.32, 12.48], [1.81, 16.39, 12.48], [4.74, 12.14, 13.16], [4.74, 9.07, 13.16], [2.17, 10.61, 13.97], [0.09, 14.85, 14.03], [2.93, 8.49, 14.33], [2.93, 12.73, 14.33], [5.77, 10.61, 14.64], [3.7, 14.85, 14.7], [1.13, 13.32, 15.51], [1.13, 16.39, 15.51], [4.06, 12.14, 16.19], [4.06, 9.07, 16.19], [0.76, 10.61, 17.01], [2.84, 14.85, 17.07], [0.0, 8.49, 17.37], [0.0, 12.73, 17.37], [3.03, 10.61, 17.67], [5.1, 14.85, 17.74], [1.81, 13.32, 18.55], [1.81, 16.39, 18.55], [4.74, 12.14, 19.23], [4.74, 9.07, 19.23], [2.19, 10.61, 20.04], [0.11, 14.85, 20.15], [2.91, 8.5, 20.38], [2.94, 12.71, 20.44], [5.78, 10.62, 20.69], [3.7, 14.81, 20.85], [0.98, 13.13, 21.46], [1.28, 16.31, 21.75], [4.08, 12.01, 22.33], [3.96, 9.05, 22.33], [0.7, 10.54, 23.04], [3.04, 14.97, 23.25], [5.81, 8.38, 23.36], [0.04, 12.74, 23.37], [2.84, 10.5, 23.73], [5.26, 14.83, 23.55], [2.12, 12.93, 24.23], [2.38, 0.05, 24.39], [4.99, 15.56, 46.3], [3.36, 11.51, 46.22], [0.77, 13.96, 46.22], [2.07, 9.9, 44.75], [5.0, 12.73, 44.73], [0.61, 11.31, 43.32], [3.53, 14.15, 43.32], [5.0, 9.9, 41.94], [2.07, 12.73, 41.94], [3.53, 11.32, 40.55], [0.6, 14.15, 40.55], [2.07, 9.9, 39.16], [5.0, 12.73, 39.16], [0.6, 11.32, 37.78], [3.53, 14.15, 37.78], [5.0, 15.56, 36.39], [2.07, 12.73, 36.39], [3.53, 11.32, 35.0], [0.6, 14.15, 35.0], [2.07, 9.9, 33.62], [5.0, 12.73, 33.62], [0.6, 11.32, 32.23], [3.53, 14.15, 32.23], [4.98, 15.58, 30.86], [2.07, 12.73, 30.88], [3.53, 11.35, 29.46], [0.59, 14.12, 29.53], [2.04, 15.53, 28.17], [4.99, 12.78, 28.09], [0.41, 11.25, 26.56], [3.72, 14.44, 26.7], [2.04, 12.92, 26.11], [4.99, 9.9, 46.3], [3.36, 5.85, 46.22], [0.77, 8.3, 46.22], [2.07, 4.25, 44.75], [5.0, 7.07, 44.73], [0.61, 5.66, 43.32], [3.53, 8.49, 43.32], [5.0, 4.24, 41.94], [2.07, 7.07, 41.94], [3.53, 5.66, 40.55], [0.6, 8.49, 40.55], [2.07, 4.24, 39.16], [5.0, 7.07, 39.16], [0.6, 5.66, 37.78], [3.53, 8.49, 37.78], [5.0, 9.9, 36.39], [2.07, 7.07, 36.39], [3.53, 5.66, 35.0], [0.6, 8.49, 35.0], [2.07, 4.24, 33.62], [5.0, 7.07, 33.62], [0.6, 5.66, 32.23], [3.53, 8.49, 32.23], [5.01, 9.9, 30.83], [2.09, 7.05, 30.82], [3.53, 5.64, 29.39], [0.65, 8.5, 29.45], [2.08, 9.96, 28.03], [5.07, 7.07, 28.08], [0.53, 5.59, 26.57], [3.86, 8.74, 26.66], [2.04, 7.37, 26.07], [4.99, 4.24, 46.3], [3.36, 0.19, 46.22], [0.77, 2.64, 46.22], [2.07, 15.56, 44.75], [5.0, 1.41, 44.73], [0.61, 16.97, 43.32], [3.53, 2.83, 43.32], [5.0, 15.56, 41.94], [2.07, 1.42, 41.94], [3.53, 0.0, 40.55], [0.6, 2.83, 40.55], [2.07, 15.56, 39.16], [5.0, 1.42, 39.16], [0.6, 0.0, 37.78], [3.53, 2.83, 37.78], [5.0, 4.24, 36.39], [2.07, 1.42, 36.39], [3.53, 0.0, 35.0], [0.6, 2.83, 35.0], [2.07, 15.56, 33.62], [5.0, 1.42, 33.62], [0.6, 0.0, 32.23], [3.53, 2.83, 32.23], [5.0, 4.25, 30.81], [2.03, 1.45, 30.86], [3.48, 0.03, 29.52], [0.62, 2.84, 29.41], [2.09, 4.2, 27.92], [4.99, 1.37, 28.11], [0.24, 16.65, 26.74], [3.64, 2.72, 26.52], [2.19, 0.81, 26.12]], "relaxed_positions_A": [[5.12, 4.11, 7.46], [5.12, 0.13, 7.46], [2.28, 2.12, 7.92], [5.82, 6.36, 8.11], [3.1, 0.1, 8.32], [3.1, 4.14, 8.32], [0.06, 2.12, 8.41], [3.57, 6.36, 8.53], [1.27, 4.88, 9.48], [1.27, 7.86, 9.48], [4.01, 3.69, 10.19], [4.01, 0.55, 10.19], [0.77, 2.12, 10.87], [2.8, 6.37, 10.95], [0.03, 0.01, 11.27], [0.03, 4.23, 11.27], [3.02, 2.12, 11.63], [5.15, 6.37, 11.57], [1.81, 4.83, 12.48], [1.81, 7.9, 12.48], [4.74, 3.66, 13.16], [4.74, 0.59, 13.16], [2.17, 2.12, 13.97], [0.09, 6.37, 14.03], [2.93, 0.0, 14.33], [2.93, 4.24, 14.33], [5.77, 2.12, 14.64], [3.7, 6.37, 14.7], [1.13, 4.83, 15.51], [1.13, 7.9, 15.51], [4.06, 3.66, 16.19], [4.06, 0.59, 16.19], [0.76, 2.12, 17.01], [2.84, 6.37, 17.07], [0.0, 0.0, 17.37], [0.0, 4.24, 17.37], [3.03, 2.12, 17.67], [5.1, 6.37, 17.74], [1.81, 4.83, 18.55], [1.81, 7.9, 18.55], [4.74, 3.66, 19.23], [4.74, 0.59, 19.23], [2.23, 2.1, 20.22], [0.05, 6.33, 20.15], [2.99, 16.95, 20.41], [2.94, 4.25, 20.35], [5.75, 2.17, 20.79], [3.62, 6.38, 20.64], [1.12, 4.75, 21.56], [1.02, 7.99, 21.52], [4.26, 3.73, 22.12], [4.29, 0.55, 22.21], [0.6, 2.15, 23.21], [2.89, 6.28, 22.97], [0.15, 16.94, 23.53], [0.11, 4.35, 23.59], [2.93, 2.3, 23.39], [5.12, 6.35, 23.39], [2.21, 4.46, 24.09], [1.87, 8.05, 24.35], [5.12, 12.59, 7.46], [5.12, 8.62, 7.46], [2.28, 10.61, 7.92], [5.82, 14.85, 8.11], [3.1, 8.58, 8.32], [3.1, 12.63, 8.32], [0.06, 10.61, 8.41], [3.57, 14.85, 8.53], [1.27, 13.36, 9.48], [1.27, 16.34, 9.48], [4.01, 12.18, 10.19], [4.01, 9.03, 10.19], [0.77, 10.61, 10.87], [2.8, 14.85, 10.95], [0.03, 8.5, 11.27], [0.03, 12.72, 11.27], [3.02, 10.61, 11.63], [5.15, 14.85, 11.57], [1.81, 13.32, 12.48], [1.81, 16.39, 12.48], [4.74, 12.14, 13.16], [4.74, 9.07, 13.16], [2.17, 10.61, 13.97], [0.09, 14.85, 14.03], [2.93, 8.49, 14.33], [2.93, 12.73, 14.33], [5.77, 10.61, 14.64], [3.7, 14.85, 14.7], [1.13, 13.32, 15.51], [1.13, 16.39, 15.51], [4.06, 12.14, 16.19], [4.06, 9.07, 16.19], [0.76, 10.61, 17.01], [2.84, 14.85, 17.07], [0.0, 8.49, 17.37], [0.0, 12.73, 17.37], [3.03, 10.61, 17.67], [5.1, 14.85, 17.74], [1.81, 13.32, 18.55], [1.81, 16.39, 18.55], [4.74, 12.14, 19.23], [4.74, 9.07, 19.23], [2.19, 10.61, 20.05], [0.1, 14.86, 20.16], [2.91, 8.51, 20.38], [2.94, 12.71, 20.44], [5.78, 10.61, 20.7], [3.69, 14.82, 20.82], [0.99, 13.14, 21.47], [1.27, 16.36, 21.73], [4.09, 12.03, 22.32], [3.97, 9.04, 22.32], [0.69, 10.55, 23.06], [3.04, 14.98, 23.23], [5.82, 8.38, 23.38], [0.05, 12.75, 23.38], [2.84, 10.49, 23.72], [5.27, 14.85, 23.52], [2.11, 12.97, 24.24], [2.38, 0.04, 24.39], [5.0, 15.56, 46.34], [3.37, 11.51, 46.26], [0.78, 13.96, 46.26], [2.07, 9.9, 44.79], [5.01, 12.73, 44.76], [0.61, 11.31, 43.35], [3.54, 14.15, 43.35], [5.01, 9.9, 41.97], [2.08, 12.73, 41.97], [3.54, 11.32, 40.59], [0.61, 14.14, 40.59], [2.08, 9.9, 39.2], [5.01, 12.73, 39.2], [0.61, 11.32, 37.81], [3.54, 14.14, 37.81], [5.01, 15.56, 36.43], [2.08, 12.73, 36.43], [3.54, 11.32, 35.04], [0.61, 14.14, 35.04], [2.08, 9.9, 33.65], [5.01, 12.73, 33.65], [0.61, 11.32, 32.26], [3.54, 14.14, 32.26], [4.99, 15.58, 30.9], [2.08, 12.72, 30.91], [3.54, 11.34, 29.49], [0.6, 14.12, 29.57], [2.06, 15.52, 28.21], [5.0, 12.77, 28.13], [0.43, 11.25, 26.58], [3.73, 14.42, 26.74], [2.04, 12.94, 26.12], [5.0, 9.9, 46.34], [3.37, 5.85, 46.26], [0.78, 8.3, 46.26], [2.07, 4.24, 44.79], [5.01, 7.07, 44.76], [0.61, 5.65, 43.35], [3.54, 8.49, 43.35], [5.01, 4.24, 41.97], [2.08, 7.07, 41.97], [3.54, 5.66, 40.59], [0.61, 8.49, 40.59], [2.08, 4.24, 39.2], [5.01, 7.07, 39.2], [0.61, 5.66, 37.81], [3.54, 8.49, 37.81], [5.01, 9.9, 36.43], [2.08, 7.07, 36.43], [3.54, 5.66, 35.04], [0.61, 8.49, 35.04], [2.08, 4.24, 33.65], [5.01, 7.07, 33.65], [0.61, 5.66, 32.26], [3.54, 8.49, 32.26], [5.02, 9.89, 30.86], [2.1, 7.05, 30.86], [3.54, 5.62, 29.42], [0.67, 8.49, 29.48], [2.11, 9.95, 28.06], [5.08, 7.05, 28.11], [0.51, 5.58, 26.59], [3.86, 8.71, 26.67], [2.05, 7.33, 26.08], [5.0, 4.24, 46.34], [3.37, 0.19, 46.26], [0.78, 2.64, 46.26], [2.07, 15.56, 44.79], [5.01, 1.41, 44.76], [0.61, 16.97, 43.35], [3.54, 2.83, 43.35], [5.01, 15.56, 41.97], [2.08, 1.41, 41.97], [3.54, -0.0, 40.59], [0.61, 2.83, 40.59], [2.08, 15.56, 39.2], [5.01, 1.41, 39.2], [0.61, -0.0, 37.81], [3.54, 2.83, 37.81], [5.01, 4.24, 36.43], [2.08, 1.41, 36.43], [3.54, -0.0, 35.04], [0.61, 2.83, 35.04], [2.08, 15.56, 33.65], [5.01, 1.41, 33.65], [0.61, -0.0, 32.26], [3.54, 2.83, 32.26], [5.01, 4.24, 30.84], [2.04, 1.45, 30.89], [3.5, 0.03, 29.56], [0.62, 2.83, 29.43], [2.09, 4.2, 27.94], [4.99, 1.37, 28.13], [0.27, 16.64, 26.77], [3.64, 2.72, 26.52], [2.21, 0.8, 26.12]], "largest_force_eV_per_A": 0.055}, "notes_on_the_results": {"warnings": ["GaAs's bare levels, and so the dipole, are those of its partly filled plane, and may be far from a real surface's. So may the line-up, where the crystals hardly bond."]}, "run_times": ["structure search with the learned potential PET-MAD and D3 (216 atoms): 365 s on 16 vCPUs (AMD EPYC).", "r²SCAN+rVV10 potentials and edges of a bulk crystal in our DFT code, 2 runs (2 to 20 atoms): 8 to 9 s each on 16 vCPUs (AMD EPYC, Intel Xeon).", "HSE06 band edges of a bulk crystal in our DFT code (20 atoms): 29 s on 60 vCPUs (AMD EPYC).", "HSE06 band edges of a bulk crystal in our DFT code (2 atoms): 11 s on 16 vCPUs (Intel Xeon).", "r²SCAN+rVV10 relaxation of a slab in our DFT code, 5 runs (96 to 216 atoms): 129 to 2,645 s each on 16 vCPUs (AMD EPYC, Intel Xeon).", "r²SCAN+rVV10 single point of a slab in our DFT code, 5 runs (96 to 216 atoms): 85 to 637 s each on 16 vCPUs (AMD EPYC)."]}